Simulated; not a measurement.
{"formula": "FrGdMnSe3", "space_group": "Cmcm", "property": "effective masses", "method": {"name": "r²SCAN+rVV10 without spin–orbit coupling or phonons, as the bare bands' conductivity masses, averaged over each edge's carriers at 300 K", "program": "The DFT code and BoltzTraP2 26.3.1"}, "notes": ["A carrier's mass is the harmonic mean over directions.", "The distance to the next band is the least at one k-point, among the states within 0.1 eV of the edge.", "The masses are averaged over magnetic domains.", "Spin–orbit coupling on its heavy atoms can change the masses markedly.", "The moments are held in their order, which a real crystal may have lost at 300 K. Another order, even of nearly the same energy, can halve or double a heavy mass.", "The remaining notes are on the crystal's structure and ground state.", "Nearly all the compounds of Fr from which the hull is built are copies of like elements' compounds, so a missing competing phase is likelier than usual.", "Without a U, the gap in r²SCAN+rVV10 of a compound with moments on an open d shell can be several times too narrow.", "r²SCAN+rVV10 can choose the wrong magnetic order, or give one to a crystal that really has none."], "caution": "Some of these results are doubtful; see the notes after them.", "values": {"electron_mass_mₑ": 3.4, "electron_masses_by_direction_mₑ": {"along c": 2.0, "along a": 2.8, "along b": 28}, "electron_density_of_states_mass_mₑ": 3.7, "effective_density_of_conduction_states_at_300_K_per_cm3": 1.8e+20, "distance_to_the_next_conduction_band_of_its_spin_eV": 0.02, "hole_mass_mₑ": 3.8, "hole_masses_by_direction_mₑ": {"along a": 3.3, "along b": 3.6, "along c": 4.8}, "hole_density_of_states_mass_mₑ": 6.8, "effective_density_of_valence_states_at_300_K_per_cm3": 4.4e+20, "distance_to_the_next_valence_band_of_its_spin_eV": 0.0}, "structure": {"cell": {"a": 4.213, "b": 16.066, "c": 11.123}, "sites": [["Fr", "4c", 0, 0.261, 0.25], ["Gd", "4a", 0, 0, 0], ["Mn", "4c", 0, 0.5408, 0.25], ["Se", "4c", 0, 0.9495, 0.25], ["Se", "8f", 0, 0.382, 0.5564]], "relaxed_in": "r²SCAN+rVV10", "starting_structure": "a guess, made by putting other elements into another crystal's structure, with its cell estimated from like compounds, by learned potentials and a fit to DFT's volumes"}, "ground_state": {"method": "r²SCAN+rVV10", "program": "dft", "energy_above_hull_meV_per_atom": 0, "magnetic_order": "antiferromagnetic"}, "notes_on_the_results": {"notes": ["The magnetic cell is twice as large as the crystal's primitive cell. That folds the bands, so the next band can be the same one, brought from another wavevector.", "The remaining notes are on the crystal's structure and ground state.", "In its magnetic order, a distortion shifts atoms by up to 0.01 Å, which is averaged out in the structure that is given."], "on_the_method": {"known_error": "We have no test on magnets or on bands as narrow as its electrons' and holes', whose masses depend strongly on the functional, and whose real carriers often hop as small polarons."}}, "run_times": {"this_property": ["r²SCAN+rVV10 single point with band energies, 9 runs (24 atoms, 60 k-points, spin-polarised): from 5.7 min (bands at 2 k-points) to 37 min (bands at 252 k-points) on 16 vCPUs (Intel Xeon), summing to 2.9 h.", "BoltzTraP2, band interpolation and Boltzmann transport (24 atoms, 26 bands, 679 irreducible k-points): 17 s on 4 vCPUs (Intel Xeon).", "Together these used 47 vCPU-hours."]}}